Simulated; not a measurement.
{"property": "how strain changes a point defect's energies", "host": "wurtzite GaN", "formula": "GaN", "defect": "Sc on a site of Ga paired with an interstitial H", "symbol": "Sc_Ga–H_i", "method": "Plane-wave PAW DFT, in a supercell of 156 sites with one k-point away from Γ, Gaussian smearing of 0.01 eV and no symmetry, at 0 K and without vibrations, dispersion or spin–orbit coupling. Each charge starts from its own lowest site, structure and spin, which a search of many sites, rebonded shapes and random moves had found in r²SCAN and HSE06, without strain and with an older build. HSE06 relaxed the atoms to 0.005 eV/Å without strain, and to 0.01 at each strain of the series. DD-r²SCAN and r²SCAN each moved the atoms again, without strain. Each method has its own lattice and elastic constants, and its cutoff's middle is 510 eV in HSE06, 570 eV in DD-r²SCAN and 570 eV in r²SCAN. DD-r²SCAN is a dielectric-dependent global hybrid on r²SCAN, whose 18.4% of exact exchange is the inverse of r²SCAN's optical permittivity. G₀W₀ gives only the slope of the host's gap, on r²SCAN's orbitals and lattice and among 6×6×2 k-points, and warned that its gap or screening isn't converged. Each relaxed cell was searched for lower electronic states. A strained one starts from the unstrained structure and magnetic order, so another form may come lower under strain. Dipoles come from the stress less the perfect supercell's, averaged over the defect's own symmetry. Charged formation energies have Kumagai and Oba's correction, with r²SCAN's static permittivity and its slope in the strain. Their dipoles take the band edge's own slope, in place of the program's estimated offset.", "known_error": "Against measurements, and as a share of their mean size, HSE06 missed the volumes of 12 dopants in Si, Ge, GaAs and diamond by 20% on average, the pressure shifts of 16 levels in Si, Ge, GaAs and InP by 19%, and the traceless dipoles of 6 defects in Si and diamond by 26%, with every clear sign right. Most of those levels' shifts are largely the band's own. No other host was checked, and so no oxide or nitride.", "definitions": "Strain and stress are positive in tension. The conventional cell's a lies along x and its b in the plane of x and y, and tensors are listed as xx, yy, zz, yz, xz and xy. The elastic dipole is minus the formation energy's slope in the strain, with the atoms' chemical potentials fixed. The relaxation volume is that energy's slope in the pressure, where 1 Å³ is 6.24 meV/GPa. It's the crystal's change of volume at a fixed number of sites. An atom's listed neighbours are only its nearest, and may leave out bonds that are over about a tenth longer. A charged defect's values depend on where its electrons go, and have the Fermi level tied to the valence band's top unless they name the conduction band. Where a strain splits either edge, dipoles and slopes take its mean, while the series takes the highest valence state and the lowest conduction one. Under biaxial strain the crystal is a film on the named plane with a free face, and under uniaxial stress a bar along the named direction with free sides, both by linear elasticity. Slopes are for the printed orientation under each equivalent plane or direction. The series takes at each sign the one that lowers the energy most, as if the defect could turn. Each charge is oriented and turned by itself, so the difference of two charges' printed slopes needn't be a level's. The values hold only for the printed form and its copies under the host's symmetry. Any form on an unlike site or along an unlike bond (basal instead of along c, or the reverse) wasn't strained, though it can lie close in energy and have slopes of the other sign.", "notes": [], "host_crystal": {"space_group": "P6_3mc", "a_b_c_Å": {"HSE06": [3.185, 3.185, 5.178], "DD-r²SCAN": [3.171, 3.171, 5.157], "r²SCAN": [3.184, 3.184, 5.184]}, "volume_per_atom_Å3": {"HSE06": 11.37, "DD-r²SCAN": 11.23, "r²SCAN": 11.38}, "bulk_modulus_GPa": {"HSE06": 199, "DD-r²SCAN": 209, "r²SCAN": 196}, "elastic_constants_in_HSE06_GPa": {"C11": 368, "C12": 134, "C13": 96, "C33": 402, "C44": 101, "C66": 117}, "band_gap_eV": {"HSE06": 3.22, "DD-r²SCAN": 3.81, "r²SCAN": 2.37}, "gap_under_pressure_meV_per_GPa": {"HSE06": 38.6, "DD-r²SCAN": 37.6, "r²SCAN": 35.7, "G₀W₀": 46.2}, "dipole_to_add_per_unit_charge_for_the_conduction_band_in_HSE06_eV": [5.9, 5.9, 11.2, 0.0, 0.0, 0.0]}, "states": [{"charge": 1, "net_spin_μB": 0, "structure_in_HSE06": {"point_group_within_0.1_Å": "m", "in_words": "One Sc has 4 N at 2.04 to 2.15 Å, and lies on a site of Ga, which in the perfect crystal has 4 neighbours at a mean 1.95 Å. One H lies between the sites, with 1 N at 1.02 Å. The host's other largest moves are N by 0.31 Å.", "nearest_atoms_Å": ["H 1.31 0.75 -0.48", "Sc -1.31 -0.75 0.48", "N 0.47 0.27 -0.17", "N -1.37 -2.71 -0.09", "N -3.03 0.17 -0.09", "N -1.37 -0.79 2.54"]}, "Bader_charges_and_volumes_in_HSE06": "Sc +1.97 e and 9.4 Å³; H +0.38 e and 2.1 Å³; the perfect host's Ga +1.69 e and 9.1 Å³; the perfect host's N -1.69 e and 13.7 Å³", "elastic_dipole_eV": {"HSE06": [11.4, 12.7, 7.6, 0.4, 0.7, -1.2], "DD-r²SCAN": [12.2, 13.4, 8.0, 0.4, 0.7, -1.1], "r²SCAN": [11.8, 13.0, 7.7, 0.4, 0.7, -1.1]}, "relaxation_volume_Å3": {"HSE06": 8.5, "DD-r²SCAN": 8.6, "r²SCAN": 8.8}, "relaxation_volume_with_the_Fermi_level_at_the_conduction_band_Å3": {"HSE06": 14.7, "DD-r²SCAN": 14.6, "r²SCAN": 14.6}, "slopes_of_the_formation_energy": {"meV_per_%_of_biaxial_strain": {"(0 0 1)": {"HSE06": -204, "DD-r²SCAN": -218, "r²SCAN": -211}}, "meV_per_%_of_strain_under_uniaxial_stress": {"[1 0 0], [1 1 0]": {"HSE06": -60, "DD-r²SCAN": -65, "r²SCAN": -63}, "[0 1 0]": {"HSE06": -87, "DD-r²SCAN": -90, "r²SCAN": -88}}}}, {"charge": -1, "net_spin_μB": 0, "structure_in_HSE06": {"point_group_within_0.1_Å": "m", "in_words": "One Sc has 1 H at 1.85 Å, 4 N at 2.08 to 2.14 Å and 2 Ga at 3.01 Å, and lies on a site of Ga, which in the perfect crystal has 4 neighbours at a mean 1.95 Å. One H lies between the sites, with 1 Sc at 1.85 Å and 2 Ga at 1.86 to 1.87 Å.", "nearest_atoms_Å": ["Sc -0.74 -0.43 -0.34", "H 0.74 0.43 0.34", "Ga 0.76 2.18 -0.30", "Ga 2.27 -0.44 -0.30", "N 0.86 -1.54 -1.07", "N -0.90 1.51 -1.06", "N -0.88 -0.51 1.75", "N -2.52 -1.45 -0.99"]}, "Bader_charges_and_volumes_in_HSE06": "Sc +1.93 e and 9.0 Å³; H -0.59 e and 5.1 Å³", "elastic_dipole_eV": {"HSE06": [10.3, 9.9, 13.5, 0.2, 0.3, 0.3], "DD-r²SCAN": [10.9, 10.4, 14.2, 0.2, 0.3, 0.4], "r²SCAN": [9.9, 9.4, 13.5, 0.2, 0.3, 0.4]}, "relaxation_volume_Å3": {"HSE06": 9.1, "DD-r²SCAN": 9.1, "r²SCAN": 8.9}, "relaxation_volume_with_the_Fermi_level_at_the_conduction_band_Å3": {"HSE06": 2.9, "DD-r²SCAN": 3.1, "r²SCAN": 3.2}, "slopes_of_the_formation_energy": {"meV_per_%_of_biaxial_strain": {"(0 0 1)": {"HSE06": -137, "DD-r²SCAN": -144, "r²SCAN": -130}}, "meV_per_%_of_strain_under_uniaxial_stress": {"[1 0 0], [1 1 0]": {"HSE06": -49, "DD-r²SCAN": -52, "r²SCAN": -47}, "[0 1 0]": {"HSE06": -41, "DD-r²SCAN": -42, "r²SCAN": -38}}}}], "levels": [{"transition": "(+1/-1)", "above_the_valence_band_eV": {"HSE06": 2.76, "DD-r²SCAN": 2.97, "r²SCAN": 2.16}, "growth_of_its_distance_from_the_valence_band_meV_per_GPa": {"HSE06": 2, "DD-r²SCAN": 2, "r²SCAN": 0}, "growth_of_its_distance_from_the_conduction_band_meV_per_GPa": {"HSE06": 37, "DD-r²SCAN": 36, "r²SCAN": 35}}], "agreement_of_the_methods": "Each of the defect's volumes and slopes has 3 methods. Of the 11 that aren't close to zero, they agree on every sign, and their range is a median 6% of the largest size.", "series_in_HSE06": {"hydrostatic_pressure": {"volume_change_%": [-1.5, 0.0, 1.5], "pressure_GPa": [3.09, 0.0, -2.88], "band_gap_eV": [3.341, 3.225, 3.11], "charge_+1": {"change_in_formation_energy_meV": [159, 0, -156], "the_same_at_the_conduction_band_meV": [275, 0, -270], "mean_distance_from_Sc_to_its_4_nearest_N_Å": [2.061, 2.07, 2.079], "mean_distance_from_H_to_its_1_nearest_N_Å": [1.021, 1.021, 1.022]}, "charge_-1": {"change_in_formation_energy_meV": [171, 0, -168], "mean_distance_from_Sc_to_its_1_nearest_H_Å": [1.844, 1.849, 1.855], "mean_distance_from_H_to_its_1_nearest_Sc_Å": [1.844, 1.849, 1.855]}, "(+1/-1)_above_the_valence_band_eV": [2.767, 2.761, 2.755]}, "biaxial_strain_on_(0 0 1)": {"strain_%": [-2.0, -1.0, 0.0, 1.0, 2.0], "stress_GPa": [-9.77, -4.71, 0.0, 4.37, 8.4], "volume_change_per_unit_strain": 1.52, "band_gap_eV": [3.321, 3.282, 3.225, 3.094, 2.944], "rise_of_the_valence_top_beyond_its_mean_slope_meV": [15, 4, 0, 62, 137], "charge_+1": {"change_in_formation_energy_meV": [407, 204, 0, -145, -282], "the_same_at_the_conduction_band_meV": [503, 261, 0, -276, -562], "mean_distance_from_Sc_to_its_4_nearest_N_Å": [2.049, 2.059, 2.07, 2.081, 2.093], "mean_distance_from_H_to_its_1_nearest_N_Å": [1.02, 1.021, 1.021, 1.022, 1.023]}, "charge_-1": {"change_in_formation_energy_meV": [248, 130, 0, -202, -421], "mean_distance_from_Sc_to_its_1_nearest_H_Å": [1.836, 1.843, 1.849, 1.856, 1.862], "mean_distance_from_H_to_its_1_nearest_Sc_Å": [1.836, 1.843, 1.849, 1.856, 1.862]}, "(+1/-1)_above_the_valence_band_eV": [2.681, 2.724, 2.761, 2.732, 2.691]}, "uniaxial_stress_along_[1 0 0]_unless_another_is_named": {"strain_%": [-1.0, 0.0, 1.0], "stress_GPa": [-3.15, 0.0, 3.02], "volume_change_per_unit_strain": 0.52, "band_gap_eV": [3.206, 3.225, 3.166], "rise_of_the_valence_top_beyond_its_mean_slope_meV": [39, 0, 36], "charge_+1": {"direction": ["[1 0 0]", null, "[0 1 0]"], "change_in_formation_energy_meV": [97, 0, -54], "the_same_at_the_conduction_band_meV": [78, 0, -113], "mean_distance_from_Sc_to_its_4_nearest_N_Å": [2.066, 2.07, 2.073], "mean_distance_from_H_to_its_1_nearest_N_Å": [1.021, 1.021, 1.021]}, "charge_-1": {"direction": ["[0 1 0]", null, "[1 0 0]"], "change_in_formation_energy_meV": [2, 0, -87], "mean_distance_from_Sc_to_its_1_nearest_H_Å": [1.851, 1.849, 1.853], "mean_distance_from_H_to_its_1_nearest_Sc_Å": [1.851, 1.849, 1.853]}, "(+1/-1)_above_the_valence_band_eV": [2.713, 2.761, 2.744]}}, "run_times": ["HSE06 relaxation and search for lower states of the perfect supercell, in the DFT code (156 atoms): 30 s on one H200.", "HSE06 relaxation and search for lower states, in the DFT code, 2 runs (157 atoms): 29 s each on one H100.", "HSE06 relaxations and searches for lower states under strain of the perfect supercell, in the DFT code, 4 runs (156 atoms): 46 to 88 s each on one H200.", "HSE06 relaxations and searches for lower states under strain, in the DFT code, 2 runs (157 atoms): 184 to 186 s each on one H100.", "DD-r²SCAN relaxation and search for lower states of the perfect supercell, in the DFT code (156 atoms): 40 s on one H200.", "DD-r²SCAN relaxation and search for lower states, in the DFT code, 2 runs (157 atoms): 40 to 50 s each on one H100.", "r²SCAN relaxation and search for lower states of the perfect supercell, in the DFT code (156 atoms): 181 s on 8 vCPUs (AMD EPYC).", "r²SCAN relaxation and search for lower states, in the DFT code, 2 runs (157 atoms): 250 to 306 s each on 8 vCPUs (AMD EPYC 9755)."]}